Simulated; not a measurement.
{"reaction": "Ir(acac)(cod) + SiH3N(CH3)2 → Ir(N(CH3)2)(cod) + SiH3OC(CH3)(CHC(CH3)(O))", "what": "Exchange of ligands in the gas: acac on Ir changes places with N(CH3)2 on the Si of SiH3N(CH3)2.", "abbreviations": {"acac": "acetylacetonate, C5H7O2", "cod": "1,5-cyclooctadiene, C8H12"}, "about": "One reaction of two uncharged molecules in the gas. The first is a precursor for atomic layer or chemical vapour deposition, a fragment of one or the product of its earlier exchanges, and the other a co-reactant, etchant, by-product or radical that it may meet. Such reactions run where doses overlap, and are only analogues of those on a surface. The reaction was listed by rule, so the same pair may react faster in another way, and its molecules may never have been made. Each is taken as a monomer, though some, such as BH3 and many of Al's, dimerise. Formulas show which atoms are joined, and no multiple bonds.", "method": {"program": "PySCF 2.15.1, in Gaussian basis sets with density fitting. Elements beyond Kr have scalar-relativistic core potentials, and lighter ones no relativity.", "search": "The learned potential OrbMol-v2 searched each molecule's shapes, conformers and spins. It sought the path from random guesses with the bonds half made, and by drawing the free molecules together, and followed each saddle down on both sides. Isomers of one complex are taken to interconvert freely.", "structures": "The lowest few forms of each molecule and the lowest path's saddles were relaxed in ωB97X-D3(BJ), in def2-TZVP with def2-SVP on C and H. So were that path's intermediates, and the reactants' complex and the deepest one where the potential binds them by over 34 kJ/mol, in one whole spin. That functional also gave the harmonic vibrations (by finite differences), the dipoles, the Mayer bond orders and the Hirshfeld charges, whose free atoms are spherical, spin-restricted Hartree–Fock ones.", "energies": "Single points on those structures in def2-TZVPD, with no counterpoise correction. ωB97M-V is the main method, and each molecule has the spin that is lowest in it. Open shells are unrestricted, and so is a singlet saddle, pair's complex or molecule with a partly filled d shell, where ωB97X-D3(BJ) finds that lower. Those states were tested for stability only in that functional, from which the others start. The d⁰ molecules of Cr, Ru and Os were tested too, unless a doubt says otherwise, but are taken as open shells only where all four functionals prefer that by 8 kJ/mol or more, since exact exchange favours it. Other singlet molecules are restricted and untested. r²SCAN has no exact exchange, and usually puts barriers too low. Spin–orbit coupling is left out, but for the levels of free O, OH and halogen atoms, which are from separate first-order PBE0 runs in our DFT code.", "thermal_terms": "Ideal gases at 1 bar, of rigid rotors with unscaled harmonic vibrations, each in one conformer. The entropy of modes under about 100 cm⁻¹ is damped by Grimme's formula. All the methods share these terms."}, "known_errors": ["Against measurements on small molecules, ωB97M-V missed three of our five marks. Its reaction enthalpies are off by 7 kJ/mol on average (8%) in 27 cases with no transition metal, which passed, and by 20 (24%) in 14 with one, which missed. Its 16 rates of abstraction are off threefold on average, which passed. Its 12 other rates are off twentyfold, and their changes between like cases by 106%, which missed. The worst are its only two of transition metals: Ti(NMe2)4 with NH3 is ten million times too slow, for no known reason, and Fe(CO)4 with H2, which changes spin, 20,000 times too fast. Its 20 activation energies are off by 7 kJ/mol (42%), which missed. In that order CCSD(T), which lacks that Ti case, is off by 6%, 16%, elevenfold, eightfold and 21%. Four more cases have no calculated rate. Nearly all the rates are of silanes and germanes, and none is of Mo, W, Ru, Rh or Ir, nor of an exchange between centres, a silylation, an addition to an oxo or a transfer of O.", "In 47 random cases with a rate, most of them small, a separate search from other random starts gave one over ten times higher in 1 (2%), by 300,000 times, and over ten times lower in 2.", "DFT refines only the potential's lowest saddle for a stage, unless that fails. "], "molecules": {"Ir(acac)(cod)": {"spin": "singlet", "reacting_bonds": ["Ir–O 2.06 Å, order 0.44; summed over that group's 2 donor atoms, 0.87"], "charges_e": ["Ir +0.20"], "dipole_D": 1.87, "symmetry_number": 2}, "SiH3N(CH3)2": {"spin": "singlet", "reacting_bonds": ["Si–N 1.72 Å, order 1.11"], "charges_e": ["Si +0.34"], "dipole_D": 1.06, "symmetry_number": 1}, "Ir(N(CH3)2)(cod)": {"spin": "singlet", "reacting_bonds": ["Ir–N 1.94 Å, order 0.84"], "charges_e": ["Ir +0.25"], "dipole_D": 0.5, "symmetry_number": 1}, "SiH3OC(CH3)(CHC(CH3)(O))": {"spin": "singlet", "reacting_bonds": ["Si–O 1.70 Å, order 0.90; summed over that group's 2 donor atoms, 1.13"], "charges_e": ["Si +0.35"], "dipole_D": 3.84, "symmetry_number": 1}}, "reaction_enthalpy_at_298_K_kJ_mol": {"ωB97M-V": 171.6, "PW6B95-D3(BJ)": 162.9, "PBE0-D3(BJ)": 165.4, "r²SCAN-D4": 168.5, "range": "8.7 kJ/mol, 5% of their mean size", "signs": "agree"}, "of_which_zero_point_kJ_mol": -3.1, "reaction_entropy_at_298_K_J_mol_K": 17.4, "ωB97M-V_reaction_free_energy_at_1_bar_kJ_mol": {"100 °C": 165.2, "200 °C": 163.8, "300 °C": 162.3, "400 °C": 160.9}, "paths": [{"whole_spin": "singlet", "tries": 264, "path": "None was found, which doesn't show that the reaction is slow.", "lowest_complexes_found": [{"what": "the products' complex", "enthalpy_over_the_free_reactants_at_298_K_kJ_mol": {"ωB97M-V": -45.4, "PW6B95-D3(BJ)": -47.6, "PBE0-D3(BJ)": -52.3, "r²SCAN-D4": -43.9, "range": "8.4 kJ/mol, 18% of their mean size", "signs": "agree"}, "entropy_at_298_K_J_mol_K": -225.1, "parting": ["Ir–O 3.78 Å, order 0.00", "Si–N 1.89 Å, order 0.76"], "forming": ["Ir–N 2.14 Å, order 0.44", "Si–O 1.83 Å, order 0.73; summed over that group's 2 donor atoms, 1.46"], "other_bonds_between_the_two": ["Ir–Si 2.38 Å, order 0.48", "Ir–H 1.80 Å, order 0.36", "Ir–H 1.79 Å, order 0.40"], "charge_on_the_first_reactants_atoms_e": 0.02}]}], "run_times": ["search over shapes, conformers and spins, with the learned potential OrbMol-v2, 2 runs (30 to 35 atoms): 153 to 185 s each on 16 vCPUs (AMD EPYC).", "ωB97X-D3(BJ) relaxations and vibrations, and single points in four functionals, in PySCF, 2 runs (30 to 35 atoms): 3,179 to 6,619 s each on 16 vCPUs (AMD EPYC).", "search over shapes, conformers and spins, with the learned potential OrbMol-v2, 2 runs (13 to 18 atoms): 20 to 99 s each on 4 vCPUs (AMD EPYC).", "ωB97X-D3(BJ) relaxations and vibrations, and single points in four functionals, in PySCF (13 atoms): 245 s on 4 vCPUs (AMD EPYC).", "ωB97X-D3(BJ) relaxations and vibrations, and single points in four functionals, in PySCF (18 atoms): 952 s on 8 vCPUs (AMD EPYC).", "search for a reaction's path, with the learned potential OrbMol-v2 (48 atoms): 5,209 s on 16 vCPUs (AMD EPYC).", "ωB97X-D3(BJ) relaxation of a complex, its vibrations, and single points in four functionals, in PySCF (48 atoms): 16,086 s on 32 vCPUs (AMD EPYC).", "search for a reaction's path, with the learned potential OrbMol-v2 (48 atoms): 4,914 s on 32 vCPUs (AMD EPYC)."]}